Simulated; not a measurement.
{"formula": "Ir2VIn", "space_group": "P4/mmm", "property": "magnetic ground state among collinear orders", "method": {"name": "r²SCAN", "program": "dft", "known_error": "On metals of V to Ni other than oxides and halides in our tests, it told rightly whether a magnet has a net moment or is an antiferromagnet in 82 of 96, made strong magnets' net moments 14% too large on average, and gave moments to 13 of 22 that have no magnetic order. Its competing phases and elements may have used any of our builds. Put on one zero, their energies agreed within 0.13 meV per atom in nine of ten, but about one magnetic run in fifty ended in another state."}, "notes": ["The moments are spins alone, and a site's is that within a sphere whose radius is about 0.4 of its atom's shortest bond.", "The values with spin–orbit coupling rest on a further run, with no atom moved and the spins started along c. All the others leave it out.", "Plain r²SCAN's moments in the antiferromagnetic metals that we tested were about right where the measured ones are large, but 1 to 2 μB too high where those are about 2 μB or less. Plain r²SCAN also gives moments, small or large, to many metals that have no magnetic order."], "caution": "Some of these results are doubtful; see the notes after them.", "values": {"magnetic_order": "antiferromagnetic", "kind_of_order_is_decided_in_this_method": false, "net_moment_μB_per_formula_unit": 0.0, "site_moments_μB": {"Ir": [0.03, -0.03, 0.0], "V": [0.76, -0.76]}, "with_spin_orbit": {"sizes_of_spin_moments_μB": {"V": 0.73}}, "without_it_on_the_same_k_points": {"sizes_of_spin_moments_μB": {"V": 0.75}}, "list_of_orders": [{"order": "spins opposed in none of the V–V pairs at 2.88 Å and all at 7.34 Å", "energy_meV_per_magnetic_atom": -2.3}, {"order": "spins opposed in none of the V–V pairs at 2.88 Å and half at 7.34 Å", "energy_meV_per_magnetic_atom": -2.1}, {"order": "parallel spins", "energy_meV_per_magnetic_atom": 0}, {"order": "the ground state's order (spins opposed in 1/4 of the V–V pairs at 2.88 Å and all at 7.34 Å)", "energy_meV_per_magnetic_atom": 6.1}]}, "structure": {"cell": {"a": 2.886, "c": 7.33}, "sites": [["Ir", "2g", 0, 0, 0.2225], ["V", "1c", 0.5, 0.5, 0], ["In", "1d", 0.5, 0.5, 0.5]], "relaxed_in": "r²SCAN", "starting_structure": "a guess, made by putting other elements into a known structure and scaling its cell"}, "ground_state": {"method": "r²SCAN", "program": "dft", "energy_above_hull_meV_per_atom": 71}, "notes_on_the_results": {"notes": ["By their coarse meshes of k-points, the list's energies can be several meV off.", "The magnetic order is undecided, since the lowest states are too close to rank with confidence. One of them has a net moment of 0.8 μB per formula unit, and the values are for another. Spins are opposed in 1/4 of the V–V pairs at 2.89 Å and in half at 4.08 Å. The spins form (102) layers 2.3 Å apart, two up and two down.", "This is the lowest state found from 11 collinear starts. The list's distances and energies, per V, are from rougher runs with fewer k-points, on the structure relaxed from parallel spins. With the two compared states relaxed and with the full k-points, this state lies 2.3 meV per V below parallel spins. The order that is lowest in the list ends 3.6 meV per V above this one. The list leaves out further states, from +8.7 up.", "In its magnetic order, a distortion strains the crystal by up to 0.3% and shifts atoms by up to 0.06 Å, which is averaged out in the structure that is given."]}}